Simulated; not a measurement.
{"title": "Electromigration barriers: the Mo interstitial in Al5Mo", "crystal": {"formula": "Al5Mo", "structure": "space group R-3c", "space group": "R-3c (167)", "r²SCAN conventional cell's edges in Å, and its angles": [4.904, 4.904, 26.212, 90.0, 90.0, 120.0]}, "method": "Plane-wave PAW DFT in our DFT code, in a periodic cell of 192 sites, at the perfect crystal's lattice at 0 K, with no spin–orbit coupling or zero-point energy. The learned potential PET-MAD proposed the starting structures, and gives none of the values. Structures and vibrations are r²SCAN's, without spin, with 0.25 eV of Gaussian smearing and k-points about 0.22 Å⁻¹ apart. Energies are single points on an interpolated mesh that is three times as fine, extrapolated from 0.15 eV of smearing to none, each with a search for lower electronic and magnetic states at 0.32 Å⁻¹. PBEsol and RPBE take those structures, scaled to their own volumes of the crystal. The smooth cutoff's middle is 450 eV in r²SCAN and 360 eV in the others. Each energy is corrected to zero pressure, by r²SCAN's stress and bulk modulus. The vibrations of form 3, the saddle of hop 2, the saddle of hop 3, the saddle of hop 5, the saddle of hop 12, the saddle of hop 13 and the saddle of hop 15 were run separately, in 248 minutes on an H100, and aren't among its listed runs.", "lab_check": "This method missed its lab check. The main method differed from the measured values of 12 energies of vacancies' formation and migration by 12% on average; 5 elements' activation energies of self-diffusion by 3% on average; 5 elements' diffusion coefficients at high temperatures by a factor of 6.9 on average (all too low); 7 tracers' activation energies in compounds by 27% on average (5 too high); and 4 tracers' diffusion coefficients in compounds by a factor of 110 on average (all too low). Those are in Al, Co, Cu, Mo, MoSi2, Ni2Si, Ni3Al, NiAl, TiAl and W, and we found no firm value for Ru, Rh or Ir. Only the compounds' tracers were outside our limits. Compounds were taken as exactly stoichiometric, though a slight excess of one element can move their energies by more than these misses.", "our_tests": "In r²SCAN, in five or six crystals of high symmetry, cells of over twice the size moved 24 single defects' formation energies by 2% on average (0.13 eV at most), and 10 vacancies' barriers by 2% (0.08 eV). One of those cells' 9 searches for an interstitial missed its lowest form, by 0.2 eV. Denser k-points moved such energies by under 1% on average, and prefactors by up to threefold. A second search, on another potential, repeated 20 of 20 defects' barriers, and VASP's single points differed on 13 by under 1% on average (0.04 eV at most). A search can still miss a lower form or route. ", "about": "As this defect travels it carries 1 Mo atom with it. A migration barrier is the highest saddle of the lowest route found on which the defect advances without end, over the lowest form that has the same atoms, which needn't lie on that route. How much it carries depends on its number too, so the activation energy adds its formation energy, with atoms taken from or given to the bulk. That is an effective energy at 300 °C, with the chemical potentials that the bulk's single defects set at the exact composition. Rates are from classical harmonic transition-state theory, with the forms in equilibrium with each other, and are poor for barriers under about 0.15 eV. All methods use r²SCAN's vibrations of all the free atoms, in which any mode under 1.0 THz counts as that, but for a saddle's unstable one. Diffusion is that of a walk on the listed hops. A hop with no prefactor of its own takes that of r²SCAN's limiting one, and a form with no vibrations of its own takes the entropy of r²SCAN's lowest. The walk's count of parallel paths can be threefold off. The temperatures stand for a working chip, an accelerated test and the hottest step in making its wiring, at zero pressure. The current's force isn't calculated here. Lengths are in Å, volumes in Å³, charges in e and moments in μB. Directions have three indices. Bader charges are rough, and are left out where the program found their basins unstable. In r²SCAN the Mo interstitial rests at 0 K as Mo on Al's site and Al interstitial, which is 0.73 eV lower, and its barrier counts from there.", "search": {"about": "The potential tried the extra atom's hops, alone and in exchange with a neighbour. The defect could have at most two further misplaced atoms or empty sites, within about 5 Å. That width left out its displaced neighbours. A second search, from another seed, went on from the first. It sought no saddle over 7 eV. r²SCAN screened the likely hops by single points, and refined the lowest routes by climbing-image elastic bands.", "on the potential": {"forms": 23, "elastic bands": 1482}, "in r²SCAN": {"single points": 49, "relaxations": 36, "elastic bands": 57}}, "effective formation energy of its lowest form, eV": {"r²SCAN": 6.47, "PBEsol": 6.17, "RPBE": 5.98, "spread": "0.50 eV, or 8% of their mean size"}, "binding energy of form 1 against its parts far apart (Mo on Al's site and Al interstitial), in eV, positive if bound": {"r²SCAN": 0.55, "PBEsol": 0.52, "RPBE": 0.5}, "supercell": [[9.8071, 5.6621, 8.7374], [-9.8071, 5.6621, 8.7374], [0.0, -11.3243, 8.7374]], "perfect crystal, in r²SCAN": {"Al": {}, "Mo": {}}, "forms, with energies over each method's lowest": [{"form": 1, "energy, eV": {"r²SCAN": 0.0, "PBEsol": 0.0, "RPBE": 0.0}, "in r²SCAN": {"parts": [{"part": "Mo on Al's site", "site's multiplicity and symmetry": "18, .2", "neighbours": {"Al": "1 at 2.32, 1 at 2.41, 1 at 2.53, 1 at 2.56, 3 at 2.65", "Mo": "1 at 2.58"}}, {"part": "Al interstitial", "neighbours": {"Al": "1 at 2.29, 1 at 2.46, 1 at 2.50, 1 at 2.65, 1 at 2.78", "Mo": "1 at 2.32, 1 at 2.65, 1 at 2.69"}}], "dumbbell": "Al and Al share Al's site, 2.29 Å apart.", "the parts' distances from each other, from an antisite's lattice site": [1.58], "other atoms far off any site, with that distance": [["Al", 1.06], ["Mo", 0.82]], "structure": {"elements, in order": "Al160Mo33", "positions": [[-2.4423, -7.0877, 13.1767], [-1.3255, 4.3612, 10.7354], [-3.2419, 5.6674, 15.3298], [-2.5457, 4.153, 8.569], [-3.3039, 2.8915, 15.2587], [7.3525, -1.3953, 13.0538], [-1.3434, 6.5969, 11.2231], [-2.4549, 4.2648, 17.5216], [-0.8573, 4.204, 15.2713], [-3.9691, 4.2074, 10.9008], [-4.9281, -2.8493, 13.1847], [-4.1223, 7.0591, 10.9588], [4.1299, 4.2693, 6.5512], [-4.9083, -2.8304, 17.4283], [4.0587, 1.4646, 6.5531], [4.9252, 2.828, 13.0519], [-4.1177, -1.422, 19.6483], [4.9186, 2.8334, 8.8023], [6.4822, 2.8502, 6.6078], [3.2864, -8.4568, 10.9227], [-7.3604, 1.4219, 13.1665], [3.2028, -5.6594, 10.9236], [1.6727, -2.8272, 15.2987], [2.4391, -4.2353, 8.677], [1.5967, -5.6056, 15.3095], [2.506, 7.0746, 13.0647], [3.2927, -2.8711, 10.92], [2.5193, -4.2454, 17.4922], [4.0718, -4.2757, 15.2781], [0.8424, -4.2264, 10.9292], [2.4338, -7.0695, 13.1731], [3.297, 2.79, 10.9334], [1.7068, 5.6509, 15.3014], [2.4871, 4.2475, 8.6631], [1.5757, 2.8732, 15.2585], [-7.3618, -1.414, 13.0518], [3.395, 5.6389, 10.9225], [2.4456, 4.2357, 17.5311], [4.0572, 4.1802, 15.2848], [1.1239, 4.2765, 10.9133], [0.0079, -0.0075, 4.4319], [0.8299, -1.49, 10.9549], [-0.7905, 1.4308, 15.2712], [-0.0256, 0.0452, 8.7138], [-0.8559, -1.3606, 15.2884], [-0.0238, 0.008, 21.7712], [0.9476, 1.2835, 10.9123], [-0.0159, 0.0188, 17.5196], [1.5871, -0.0427, 15.29], [-1.6162, -0.3557, 10.9153], [-0.0156, -2.8441, 13.1815], [1.0471, 7.1965, 10.8688], [-0.7611, 9.8936, 15.2655], [-0.0225, -2.8106, 17.4275], [-0.8613, 7.1024, 15.2733], [0.005, -2.8277, 4.3163], [0.8955, -1.3853, 19.6664], [0.0047, 8.4898, 17.5169], [1.5943, 8.4276, 15.268], [-1.6325, -2.3709, 19.6354], [-2.4859, 1.3797, 13.1269], [-1.7127, 0.1829, 19.6251], [6.5965, -2.8146, 15.287], [-2.4836, 1.4645, 17.3844], [6.5151, -5.5887, 15.2972], [-2.433, 1.3971, 4.2914], [-1.6127, 2.8574, 19.6626], [7.3757, -4.2422, 17.525], [8.9724, -4.2877, 15.2833], [5.7248, -4.1736, 10.9163], [-2.4981, -1.3438, 21.913], [8.1458, 2.8298, 10.9206], [-3.2393, -0.0471, 6.5165], [7.3861, 4.2626, 8.6848], [-3.3019, -2.8243, 6.5359], [-2.4997, -1.4861, 13.0914], [-1.5865, -0.0501, 2.1765], [-2.528, -1.4838, 8.7389], [-0.8526, -1.437, 6.5619], [5.7831, 4.2828, 10.9152], [-4.9216, 5.6437, 13.1621], [5.679, -1.4092, 10.9195], [4.1248, 1.4094, 15.2844], [4.8969, 0.0079, 8.6804], [4.0509, -1.3691, 15.2936], [-4.9057, -5.6744, 13.0585], [5.7696, 1.3706, 10.9272], [4.8979, -0.0061, 17.5317], [6.5075, -0.0411, 15.2912], [3.3208, 0.0179, 10.9174], [4.9009, -2.8103, 13.1626], [5.7101, 7.0881, 10.9115], [-5.6641, 4.2254, 6.5566], [4.9303, -2.821, 17.4079], [-5.7322, 1.4292, 6.5561], [-4.9045, 2.8431, 13.0364], [-4.0348, -7.1127, 10.9277], [-4.9358, 2.7713, 8.7864], [-3.3084, 2.7315, 6.4927], [3.3654, -2.749, 19.6552], [2.4512, 1.4205, 13.1721], [3.2352, 0.0251, 19.6558], [-8.1196, -2.8347, 15.2934], [2.4395, 1.4203, 17.4054], [-8.2033, -5.6221, 15.2848], [2.4463, 1.4157, 4.3074], [-6.5245, -2.8724, 10.9271], [-7.3528, -4.2614, 17.5385], [-5.7509, -4.3049, 15.3042], [0.8404, 1.4858, 19.6551], [2.4542, -1.4193, 21.907], [-6.5618, 2.8249, 10.9238], [1.6729, -0.0032, 6.5588], [-7.3526, 4.2313, 8.6738], [1.5963, -2.7747, 6.5609], [2.4475, -1.4143, 13.0692], [-6.4898, 5.5986, 10.9238], [2.4452, -1.4006, 8.7937], [4.0487, -1.4483, 6.5542], [0.8532, -1.3781, 2.1798], [0.0836, 5.6207, 13.1833], [0.7746, 4.2622, 19.6557], [-0.7613, -4.2337, 6.5611], [-0.002, 5.6638, 17.4067], [-0.8403, -7.0246, 6.5556], [-0.0069, -5.665, 13.0715], [-8.9616, 1.3822, 10.9194], [-0.0039, -5.6595, 8.7988], [1.611, -5.7053, 6.5535], [8.2086, 0.0534, 10.9178], [-0.0007, 2.8444, 21.905], [0.7752, 1.4094, 2.1852], [-0.7539, 4.2437, 6.5865], [0.0076, -8.4927, 8.6791], [-0.8341, 1.4591, 6.5469], [-0.0453, 2.8535, 12.955], [0.8369, -7.1272, 10.9262], [0.008, 2.8368, 8.8274], [1.6049, 2.7798, 6.5666], [-1.5966, -8.4555, 10.9185], [7.3715, 1.4123, 13.1633], [-1.6798, -5.6969, 10.937], [-3.2305, -2.84, 15.3212], [-2.4608, -4.2708, 8.6829], [-3.3005, -5.6077, 15.2985], [-2.6301, 7.1827, 13.2251], [-1.6201, -2.9795, 10.9393], [-2.4638, -4.2414, 17.5972], [-0.8603, -4.2948, 15.3298], [-4.0722, -4.2191, 10.9322], [4.9284, 5.6502, 13.1629], [-4.1677, -1.4521, 10.927], [-5.6861, 1.4326, 15.2836], [-4.9173, -0.0376, 8.6799], [-5.7461, -1.3735, 15.3064], [4.8809, -5.632, 13.0485], [-4.0195, 1.3223, 10.9364], [-4.9222, 0.0308, 17.5267], [-3.3069, -0.0242, 15.2726], [-6.5172, 0.0498, 10.9261], [-2.4482, -7.0766, 8.736], [-2.4721, 4.3613, 13.1255], [-4.9274, -2.8626, 8.7327], [4.8612, 2.8734, 4.3825], [-7.3686, 1.4052, 8.7324], [2.4453, -4.2459, 13.1128], [2.4417, -7.0752, 8.7417], [2.4992, 4.2509, 13.112], [0.0069, -0.0027, -0.0097], [-0.0117, -0.0222, 13.0963], [-0.0235, -2.7989, 8.7625], [-0.0404, 8.4437, 13.0178], [-2.5104, 1.3132, 8.6278], [7.3454, -4.2125, 13.1104], [-2.4855, -1.3359, 17.4407], [-2.4417, -1.4283, 4.3538], [-4.8981, 5.6374, 8.7459], [4.9002, 0.0007, 13.1044], [4.8935, -2.8162, 8.7304], [-4.895, 2.8309, 4.3604], [2.4867, 1.4106, 8.7285], [-7.3638, -4.254, 13.1073], [2.4505, -1.4132, 17.4819], [2.4465, -1.4144, 4.3683], [0.002, 5.7137, 8.8269], [-0.0016, -5.657, 4.3697], [-0.008, 2.8414, 17.4694], [-0.0047, 2.8346, 4.3746], [7.3601, 1.4316, 8.7506], [-2.4607, -4.2716, 13.1293], [4.9281, 5.6682, 8.7288], [-4.9392, -0.0205, 13.1271], [-1.4659, 2.0475, 10.8736]]}}}, {"form": 2, "energy, eV": {"r²SCAN": 0.23, "PBEsol": 0.22, "RPBE": 0.21}, "in r²SCAN": {"parts": [{"part": "Mo on Al's site", "site's multiplicity and symmetry": "18, .2"}, {"part": "Al interstitial", "neighbours": {"Al": "1 at 2.30, 1 at 2.35, 1 at 2.44, 1 at 2.53, 1 at 2.61, 1 at 2.65", "Mo": "1 at 2.69, 1 at 2.71"}}], "dumbbell": "Al and Al share Al's site, 2.30 Å apart.", "the parts' distances from each other, from an antisite's lattice site": [4.04], "other atoms far off any site, with that distance": [["Al", 1.06], ["Al", 0.77], ["Mo", 0.63]]}}, {"form": 3, "energy, eV": {"r²SCAN": 0.24, "PBEsol": 0.09, "RPBE": 0.06}, "in r²SCAN": {"parts": [{"part": "Mo on Al's site", "site's multiplicity and symmetry": "18, .2"}, {"part": "Al interstitial", "neighbours": {"Al": "1 at 2.30, 1 at 2.37, 1 at 2.47, 2 at 2.74, 1 at 2.79", "Mo": "1 at 2.42, 1 at 2.47, 1 at 2.89"}}], "dumbbell": "Al and Al share Al's site, 2.30 Å apart.", "the parts' distances from each other, from an antisite's lattice site": [1.98], "other atoms far off any site, with that distance": [["Al", 1.12]], "its vibrations' entropy over form 1's, with thermal expansion, in k": 0.9, "its share of these defects at 300 °C": 0.02}}, {"form": 4, "energy, eV": {"r²SCAN": 0.28, "PBEsol": 0.28, "RPBE": 0.27}, "in r²SCAN": {"parts": [{"part": "Mo on Al's site", "site's multiplicity and symmetry": "12, 3."}, {"part": "Al interstitial", "neighbours": {"Al": "2 at 2.32, 2 at 2.49, 1 at 2.67", "Mo": "1 at 2.59, 1 at 2.62, 1 at 2.75"}}], "dumbbell": "Al and Al share Al's site, 2.32 Å apart.", "the parts' distances from each other, from an antisite's lattice site": [2.72], "other atoms far off any site, with that distance": [["Al", 0.95], ["Al", 0.93]]}}, {"form": 5, "energy, eV": {"r²SCAN": 0.42, "PBEsol": 0.28, "RPBE": 0.25}, "in r²SCAN": {"parts": [{"part": "Mo on Al's site", "site's multiplicity and symmetry": "12, 3."}, {"part": "Al interstitial", "neighbours": {"Al": "1 at 2.30, 1 at 2.39, 1 at 2.50, 1 at 2.69, 1 at 2.75, 1 at 2.87", "Mo": "1 at 2.40, 1 at 2.46, 1 at 2.84"}}], "dumbbell": "Al and Al share Al's site, 2.30 Å apart.", "the parts' distances from each other, from an antisite's lattice site": [1.92], "other atoms far off any site, with that distance": [["Al", 1.05]]}}, {"form": 6, "energy, eV": {"r²SCAN": 0.46, "PBEsol": 0.38, "RPBE": 0.35}, "in r²SCAN": {"parts": [{"part": "Mo on Al's site", "site's multiplicity and symmetry": "12, 3."}, {"part": "Al interstitial", "neighbours": {"Al": "1 at 2.31, 1 at 2.40, 1 at 2.47, 1 at 2.61, 1 at 2.67", "Mo": "1 at 2.37, 1 at 2.75, 1 at 2.86"}}], "dumbbell": "Al and Al share Al's site, 2.31 Å apart.", "the parts' distances from each other, from an antisite's lattice site": [1.73], "other atoms far off any site, with that distance": [["Al", 1.09], ["Mo", 0.68]]}}, {"form": 7, "energy, eV": {"r²SCAN": 0.46, "PBEsol": 0.44, "RPBE": 0.43}, "in r²SCAN": {"parts": [{"part": "Mo on Al's site", "site's multiplicity and symmetry": "12, 3."}, {"part": "Al interstitial", "neighbours": {"Al": "1 at 2.30, 1 at 2.35, 1 at 2.40, 1 at 2.54, 1 at 2.59, 1 at 2.64", "Mo": "1 at 2.66, 1 at 2.72"}}], "dumbbell": "Al and Al share Al's site, 2.30 Å apart.", "the parts' distances from each other, from an antisite's lattice site": [3.94], "other atoms far off any site, with that distance": [["Al", 0.98], ["Al", 0.77]]}}, {"form": 8, "energy, eV": {"r²SCAN": 0.73, "PBEsol": 0.63, "RPBE": 0.61}, "in r²SCAN": {"parts": [{"part": "Mo interstitial", "neighbours": {"Al": "3 at 2.34, 2 at 2.47, 1 at 2.87", "Mo": "1 at 2.52"}}], "other atoms far off any site, with that distance": [["Al", 0.75], ["Al", 0.68]]}}, {"form": 9, "energy, eV": {"r²SCAN": 0.74, "PBEsol": 0.63, "RPBE": 0.59}, "in r²SCAN": {"parts": [{"part": "Mo interstitial", "neighbours": {"Al": "1 at 2.32, 1 at 2.38, 1 at 2.47, 1 at 2.62, 1 at 2.65, 1 at 2.71, 1 at 2.75", "Mo": "1 at 2.44"}}], "dumbbell": "Mo and Al share Al's site, 2.32 Å apart.", "other atoms far off any site, with that distance": [["Al", 1.07], ["Al", 0.73]]}}], "hops, with energies likewise": [{"hop": 1, "from form": 6, "to form": 7, "moves": ["Al goes 0.51 Å along about ⟨1-22⟩", "Mo goes 0.47 Å", "Al goes 0.37 Å"], "saddle, eV": {"r²SCAN": 0.48, "PBEsol": 0.42, "RPBE": 0.39}}, {"hop": 2, "from form": 4, "to form": 4, "moves": ["Al goes 1.4 Å", "Al goes 1.27 Å, from Al's site to off the sites", "Al goes 0.98 Å, from off the sites to Al's site"], "saddle, eV": {"r²SCAN": 0.56, "PBEsol": 0.53, "RPBE": 0.52}, "r²SCAN Vineyard prefactor from form 1, THz": 24.0}, {"hop": 3, "from form": 5, "to form": 4, "moves": ["Al goes 1.35 Å along about ⟨21-2⟩"], "saddle, eV": {"r²SCAN": 0.55, "PBEsol": 0.48, "RPBE": 0.45}, "r²SCAN Vineyard prefactor from form 1, THz": 4.5}, {"hop": 4, "from form": 1, "to form": 3, "moves": ["Al goes 1.42 Å along about ⟨111⟩"], "saddle, eV": {"r²SCAN": 0.51, "PBEsol": 0.39, "RPBE": 0.34}}, {"hop": 5, "from form": 6, "to form": 7, "moves": ["Al goes 1.89 Å", "Al goes 1.11 Å, from Al's site to off the sites", "Al goes 1.19 Å, from off the sites to Al's site"], "saddle, eV": {"r²SCAN": 0.67, "PBEsol": 0.62, "RPBE": 0.61}, "r²SCAN Vineyard prefactor from form 1, THz": 23.0}, {"hop": 6, "from form": 2, "to form": 2, "moves": ["Al goes 1.47 Å", "Al goes 1.33 Å, from off the sites to Al's site", "Al goes 1.33 Å, from Al's site to off the sites"], "saddle, eV": {"r²SCAN": 0.57, "PBEsol": 0.52, "RPBE": 0.5}}, {"hop": 7, "from form": 6, "to form": 5, "moves": ["Al goes 2.18 Å along about ⟨20-1⟩", "Al goes 1.27 Å, from off the sites to Al's site"], "saddle, eV": {"r²SCAN": 0.67, "PBEsol": 0.48, "RPBE": 0.45}}, {"hop": 8, "from form": 8, "to form": 1, "moves": ["Al goes 1.14 Å, from Al's site to off the sites", "Mo goes 0.94 Å, from off the sites to Al's site", "Al goes 0.83 Å, from Al's site to off the sites"], "saddle, eV": {"r²SCAN": 0.77, "PBEsol": 0.67, "RPBE": 0.64}}, {"hop": 9, "from form": 2, "to form": 1, "moves": ["Al goes 2.16 Å", "Al goes 1.43 Å, from off the sites to Al's site", "Al goes 1.21 Å, from Al's site to off the sites"], "saddle, eV": {"r²SCAN": 0.78, "PBEsol": 0.66, "RPBE": 0.62}}, {"hop": 10, "from form": 8, "to form": 2, "moves": ["Al goes 1.44 Å, from Al's site to off the sites", "Al goes 1.14 Å, from Al's site to off the sites", "Mo goes 1.08 Å, from off the sites to Al's site"], "saddle, eV": {"r²SCAN": 0.8, "PBEsol": 0.67, "RPBE": 0.64}}, {"hop": 11, "from form": 2, "to form": 2, "moves": ["Mo goes 1.71 Å along about ⟨1-10⟩, from Al's site to Al's site", "Al goes 1.64 Å, from off the sites to Al's site", "Al goes 1.64 Å, from Al's site to off the sites", "Al goes 1.27 Å, from Al's site to off the sites", "Al goes 1.27 Å, from off the sites to Al's site"], "saddle, eV": {"r²SCAN": 0.8, "PBEsol": 0.68, "RPBE": 0.65}}, {"hop": 12, "from form": 8, "to form": 9, "moves": ["Mo goes 1.16 Å", "Al goes 0.89 Å, from Al's site to off the sites"], "saddle, eV": {"r²SCAN": 0.99, "PBEsol": 0.8, "RPBE": 0.75}, "r²SCAN Vineyard prefactor from form 1, THz": 4.2, "note": "To within 0.15 Å, its saddle is also that of hop 13, and they share its rate in the diffusion."}, {"hop": 13, "from form": 9, "to form": 1, "moves": ["Mo goes 1.73 Å, from off the sites to Al's site", "Al goes 1.36 Å, from Al's site to off the sites", "Al goes 1.09 Å, from off the sites to Al's site"], "saddle, eV": {"r²SCAN": 0.99, "PBEsol": 0.8, "RPBE": 0.75}, "r²SCAN Vineyard prefactor from form 1, THz": 4.2, "note": "To within 0.15 Å, its saddle is also that of hop 12, and they share its rate in the diffusion."}, {"hop": 14, "from form": 2, "to form": 5, "moves": ["Mo goes 2.8 Å, from Al's site to Al's site", "Al goes 1.96 Å, from Al's site to off the sites", "Al goes 1.86 Å, from off the sites to Al's site", "Al goes 1.56 Å, from off the sites to Al's site", "Al goes 1.11 Å, from Al's site to off the sites"], "saddle, eV": {"r²SCAN": 0.95, "PBEsol": 0.76, "RPBE": 0.71}, "r²SCAN Vineyard prefactor from form 1, THz": 6.0, "note": "To within 0.15 Å, its saddle is also that of hops 15 and 16, and they share its rate in the diffusion."}, {"hop": 15, "from form": 9, "to form": 5, "moves": ["Mo goes 1.07 Å along about ⟨20-1⟩, from off the sites to Al's site", "Al goes 0.99 Å along about ⟨2-10⟩", "Al goes 0.8 Å, from Al's site to off the sites"], "saddle, eV": {"r²SCAN": 0.95, "PBEsol": 0.76, "RPBE": 0.72}, "r²SCAN Vineyard prefactor from form 1, THz": 6.0, "note": "To within 0.15 Å, its saddle is also that of hops 14 and 16, and they share its rate in the diffusion."}, {"hop": 16, "from form": 8, "to form": 5, "moves": ["Mo goes 2.14 Å, from off the sites to Al's site", "Al goes 1.77 Å, from Al's site to off the sites", "Al goes 1.04 Å, from Al's site to off the sites"], "saddle, eV": {"r²SCAN": 0.95, "PBEsol": 0.76, "RPBE": 0.71}, "r²SCAN Vineyard prefactor from form 1, THz": 6.0, "note": "To within 0.15 Å, its saddle is also that of hops 14 and 15, and they share its rate in the diffusion."}, {"hop": 17, "from form": 1, "to form": 1, "moves": ["Mo goes 1.76 Å along about ⟨1-10⟩, from Al's site to Al's site", "Al goes 1.57 Å, from off the sites to Al's site", "Al goes 1.57 Å, from Al's site to off the sites", "Al goes 1.04 Å, from off the sites to Al's site", "Al goes 1.04 Å, from Al's site to off the sites"], "saddle, eV": {"r²SCAN": 0.99, "PBEsol": 0.83, "RPBE": 0.8}}, {"hop": 18, "from form": 1, "to form": 1, "moves": ["Mo goes 2.03 Å along about ⟨100⟩, from Al's site to Al's site", "Al goes 1.61 Å, from Al's site to off the sites", "Al goes 1.35 Å, from off the sites to Al's site", "Al goes 1.05 Å, from Al's site to off the sites"], "saddle, eV": {"r²SCAN": 1.16, "PBEsol": 1.08, "RPBE": 1.05}}, {"hop": 19, "from form": 9, "to form": 3, "moves": ["Mo goes 1.43 Å, from off the sites to Al's site", "Al goes 1.39 Å, from Al's site to off the sites", "Al goes 1.03 Å, from Al's site to off the sites"], "saddle, eV": {"r²SCAN": 1.15, "PBEsol": 0.99, "RPBE": 0.95}}, {"hop": 20, "from form": 5, "to form": 6, "moves": ["Mo goes 2.1 Å along about ⟨1-10⟩, from Al's site to Mo's site", "Mo goes 2.1 Å, from Mo's site to Al's site", "Al goes 1.84 Å, from off the sites to Al's site", "Al goes 1.69 Å along about ⟨2-21⟩, from Al's site to off the sites", "Al goes 1.05 Å, from Al's site to off the sites"], "saddle, eV": {"r²SCAN": 1.06, "PBEsol": 0.72, "RPBE": 0.69}, "r²SCAN Vineyard prefactor from form 1, THz": 23.0, "note": "To within 0.15 Å, its saddle is also that of this hop in another orientation, and they share its rate in the diffusion."}], "directions": {"in the basal plane": {"the hops in one period of r²SCAN's route, each in some orientation and sense": [14, 3, 2, 3, 14, 11, 6], "limiting hop": {"r²SCAN": 14, "PBEsol": 20, "RPBE": 20}, "migration barrier, eV": {"r²SCAN": 0.95, "PBEsol": 0.72, "RPBE": 0.69, "spread": "0.26 eV, or 33% of their mean size"}, "form 1 isn't on this route, whose barrier from its own lowest form is, in eV": {"r²SCAN": 0.72, "PBEsol": 0.54, "RPBE": 0.5}, "each method's limiting saddle over the plain Mo interstitial, eV": {"r²SCAN": 0.22, "PBEsol": 0.08, "RPBE": 0.08}, "activation energy, with its formation, eV": {"r²SCAN": 7.42, "PBEsol": 6.89, "RPBE": 6.67, "spread": "0.75 eV, or 11% of their mean size"}, "r²SCAN migration volume": 5.5, "rates": {"r²SCAN unstable mode, i THz": 2.8, "r²SCAN Vineyard prefactor from form 1, in the fixed cell, THz": 6.0, "prefactor with thermal expansion, as used, THz": 36.0, "prefactor in a method with another limiting hop or lowest form, from r²SCAN's vibrations of those, with thermal expansion, as used, THz": {"PBEsol": 400.0, "RPBE": 400.0}, "log10 of the passages over one such saddle each way, per second, over the number of defects in the lowest form": {"100 °C": {"r²SCAN": 0.8, "PBEsol": 4.9, "RPBE": 5.3, "spread": 4.5}, "300 °C": {"r²SCAN": 5.2, "PBEsol": 8.3, "RPBE": 8.5, "spread": 3.3}, "400 °C": {"r²SCAN": 6.5, "PBEsol": 9.2, "RPBE": 9.4, "spread": 2.9}}}, "log10 of the defect's own diffusion coefficient at 300 °C, in cm²/s": {"r²SCAN": -9.7, "PBEsol": -7.2, "RPBE": -7.1}, "limiting saddle, in r²SCAN": {"moving atoms": [{"element": "Mo", "off the straight line": 0.44, "neighbours": {"Al": "1 at 2.29, 1 at 2.42, 1 at 2.58, 1 at 2.62, 2 at 2.66, 1 at 2.80", "Mo": "1 at 2.39"}}, {"element": "Al", "off the straight line": 0.34, "neighbours": {"Mo": "1 at 2.29, 1 at 2.54, 1 at 2.62", "Al": "1 at 2.33, 1 at 2.36, 1 at 2.51, 1 at 2.67, 1 at 2.84"}}, {"element": "Al", "off the straight line": 0.17, "neighbours": {"Mo": "1 at 2.58, 1 at 2.78, 1 at 2.82", "Al": "1 at 2.66, 1 at 2.70, 1 at 2.72, 2 at 2.76, 2 at 2.82, 1 at 2.87, 1 at 3.11"}}, {"element": "Al", "off the straight line": 0.19, "neighbours": {"Al": "1 at 2.64, 1 at 2.70, 1 at 2.72, 1 at 2.74, 1 at 2.77, 3 at 2.82, 1 at 2.95, 1 at 3.06", "Mo": "1 at 2.69, 1 at 2.73"}}, {"element": "Al", "off the straight line": 0.22, "neighbours": {"Al": "1 at 2.36, 1 at 2.54, 1 at 2.64, 1 at 2.68, 1 at 2.75, 1 at 2.76, 1 at 2.84, 1 at 2.95", "Mo": "1 at 2.52, 1 at 2.96"}}], "structure": {"elements, in order": "Al160Mo33", "positions": [[-1.6534, 2.819, 10.9281], [-3.2014, 5.6621, 15.3024], [-2.4101, 4.2212, 8.6836], [-3.271, 2.8825, 15.298], [7.3812, -1.4211, 13.0869], [-1.604, 5.6153, 10.9256], [-2.4423, 4.2487, 17.5488], [-0.8344, 4.2048, 15.2996], [-4.0103, 4.2669, 10.9287], [-4.8898, -2.8291, 13.1482], [-4.1264, 7.0735, 10.9246], [4.1298, 4.2443, 6.5546], [-4.8099, -2.7982, 17.4141], [4.061, 1.4529, 6.5443], [4.9004, 2.8253, 13.0358], [-4.0416, -1.4467, 19.678], [4.9022, 2.8229, 8.7973], [6.5139, 2.7874, 6.56], [3.3124, -8.3978, 10.9507], [-7.3284, 1.4511, 13.1541], [3.2048, -5.6615, 10.9154], [1.7049, -2.8286, 15.2926], [2.4913, -4.2409, 8.6781], [1.6194, -5.6295, 15.2842], [2.4494, 7.0665, 13.059], [3.3054, -2.877, 10.9328], [2.4287, -4.2616, 17.5364], [4.0546, -4.2894, 15.2916], [0.8648, -4.1934, 10.9508], [2.444, -7.0758, 13.1626], [3.2166, 2.8215, 10.9179], [1.6846, 5.6664, 15.2939], [2.4494, 4.236, 8.6737], [1.6089, 2.8833, 15.2888], [-7.2676, -1.2927, 12.8889], [3.2697, 5.5948, 10.9225], [2.4509, 4.2528, 17.5355], [4.0486, 4.2123, 15.2946], [0.8407, 4.2863, 10.9283], [0.0239, 0.012, 4.4083], [0.7733, -1.4299, 10.9227], [-0.7467, 1.4179, 15.2973], [0.0128, -0.0198, 8.6763], [-0.8111, -1.3752, 15.2944], [0.0047, 0.0121, 21.8067], [0.8496, 1.3549, 10.921], [-0.0042, -0.0021, 17.54], [1.6204, -0.0509, 15.2831], [-1.5953, 0.0264, 10.9211], [0.013, -2.8383, 13.1689], [0.7569, 7.0767, 10.9299], [-0.7568, 9.9092, 15.3013], [0.0013, -2.8327, 17.4193], [-0.8365, 7.1251, 15.3003], [0.0112, -2.833, 4.3047], [0.8175, -1.4502, 19.6792], [0.0116, 8.4833, 17.5494], [1.6127, 8.4558, 15.2938], [-1.6106, -2.783, 19.6721], [-2.4244, 1.4219, 13.1592], [-1.6795, 0.0066, 19.6748], [6.5382, -2.7961, 15.317], [-2.4363, 1.4274, 17.4323], [6.4806, -5.6218, 15.3017], [-2.4728, 1.2954, 4.4087], [-1.6004, 2.7931, 19.691], [7.2563, -4.2975, 17.6095], [8.8171, -4.2781, 15.3449], [5.7513, -4.1961, 10.9439], [-2.4523, -1.4103, 21.9199], [8.1332, 2.8257, 10.9253], [-3.2187, -0.0437, 6.5856], [7.3536, 4.2396, 8.6856], [-3.3041, -2.785, 6.5368], [-2.4246, -1.4255, 13.0352], [-1.6016, -0.0746, 2.2221], [-2.4354, -1.4323, 8.8059], [-0.8301, -1.4736, 6.5494], [5.7476, 4.2727, 10.9234], [-4.8752, 5.6637, 13.1833], [5.6864, -1.4178, 10.9366], [4.1037, 1.4539, 15.2611], [4.9144, -0.0012, 8.6806], [4.1146, -1.3554, 15.3258], [-4.9005, -5.6643, 13.0339], [5.7551, 1.3681, 10.9206], [4.7491, 0.0907, 17.5195], [6.4869, 0.0137, 15.2352], [3.3016, 0.0365, 10.9182], [4.8928, -2.8225, 13.1809], [5.5903, 7.0319, 10.9671], [-5.6449, 4.2299, 6.5474], [4.8049, -2.8435, 17.451], [-5.7401, 1.4563, 6.5539], [-4.8735, 2.8385, 13.0477], [-4.1964, -7.0983, 10.925], [-4.8769, 2.8126, 8.8004], [-3.2756, 2.7687, 6.5633], [3.2269, -2.8071, 19.6848], [2.4454, 1.4095, 13.153], [3.1727, -0.0181, 19.6618], [-7.7025, -2.6452, 14.9086], [2.4064, 1.4303, 17.4055], [-8.1805, -5.5559, 15.2759], [2.4304, 1.4098, 4.2709], [-6.4852, -2.9094, 10.8905], [-6.944, -4.3923, 17.6844], [-5.6414, -4.3272, 15.2684], [0.8363, 1.4621, 19.6677], [2.4529, -1.4232, 21.918], [-6.5702, 2.8198, 10.9202], [1.6913, -0.0039, 6.5495], [-7.3362, 4.2098, 8.6745], [1.6144, -2.789, 6.5575], [2.4643, -1.4184, 13.0524], [-6.4426, 5.5337, 11.0016], [2.462, -1.4209, 8.802], [4.0728, -1.4556, 6.5621], [0.8768, -1.3315, 2.1864], [0.0016, 5.6616, 13.1716], [0.7623, 4.2352, 19.6644], [-0.7611, -4.2594, 6.5393], [0.0059, 5.6635, 17.4221], [-0.7607, -7.0834, 6.646], [0.0078, -5.6703, 13.0458], [-8.9456, 1.3648, 10.9299], [0.0974, -5.5743, 8.7835], [1.6808, -5.6762, 6.5201], [8.2075, 0.0387, 10.9389], [0.0309, 2.8082, 21.9525], [0.7038, 1.5605, 2.0326], [-0.7479, 4.2315, 6.5597], [0.9161, -9.1071, 8.0129], [-0.8233, 1.4346, 6.568], [0.0129, 2.8294, 13.0544], [0.8227, -7.0677, 10.9353], [0.0227, 2.8136, 8.8078], [1.6267, 2.7776, 6.546], [-1.8933, -8.5601, 11.2043], [7.3687, 1.4258, 13.156], [-1.6819, -5.7728, 10.8869], [-3.1643, -2.8343, 15.2669], [-2.4817, -4.221, 8.6475], [-3.2441, -5.6215, 15.3027], [-2.441, 7.0812, 13.0538], [-1.5961, -2.9195, 10.9164], [-2.4128, -4.2539, 17.5354], [-0.8132, -4.2959, 15.2823], [-4.0356, -4.2653, 10.8882], [4.8863, 5.6356, 13.1812], [-4.1159, -1.4315, 10.9176], [-5.6331, 1.4401, 15.2833], [-4.8837, -0.0009, 8.6736], [-5.5755, -1.2824, 15.3024], [4.8971, -5.6582, 13.055], [-4.0181, 1.3712, 10.9217], [-4.8697, 0.0203, 17.5512], [-3.2172, -0.0132, 15.2809], [-6.4487, 0.0847, 10.8641], [-2.4745, -7.0456, 13.2186], [-2.8274, -6.9062, 8.7073], [-2.433, 4.2452, 13.1139], [-4.9163, -2.8032, 8.7254], [4.9094, 2.8271, 4.3751], [-7.3447, 1.4155, 8.7323], [2.4719, -4.2404, 13.1212], [2.5087, -7.1321, 8.6738], [2.45, 4.2446, 13.1057], [0.003, -0.0359, -0.0033], [0.007, -0.007, 13.105], [0.0103, -2.85, 8.736], [-0.0016, 8.4887, 13.1196], [-2.4304, 1.4045, 8.7412], [7.3448, -4.2426, 13.1228], [-2.4388, -1.4152, 17.4759], [-2.4536, -1.4428, 4.3794], [-4.8113, 5.6091, 8.7368], [4.8916, 0.0114, 13.0928], [4.9173, -2.835, 8.744], [-4.8976, 2.8137, 4.3715], [2.4581, 1.4059, 8.7334], [-7.3003, -4.2924, 13.0396], [2.4019, -1.4201, 17.4823], [2.4632, -1.4311, 4.3866], [0.0091, 5.6508, 8.7363], [0.0222, -5.6795, 4.3844], [-0.0005, 2.8349, 17.4862], [0.0009, 2.8098, 4.4212], [7.3641, 1.4132, 8.7442], [-2.4376, -4.261, 13.0882], [4.8842, 5.6545, 8.7487], [-4.857, 0.0245, 13.0891], [-0.7582, -8.0202, 9.1391]]}}}, "along c": {"the hops in one period of r²SCAN's route, each in some orientation and sense": [20, 7, 14, 11, 14, 20, 7, 14, 11, 14], "limiting hop": {"r²SCAN": 20, "PBEsol": 14, "RPBE": 14}, "migration barrier, eV": {"r²SCAN": 1.06, "PBEsol": 0.76, "RPBE": 0.71, "spread": "0.35 eV, or 41% of their mean size"}, "form 1 isn't on this route, whose barrier from its own lowest form is, in eV": {"r²SCAN": 0.84, "PBEsol": 0.54, "RPBE": 0.5}, "each method's limiting saddle over the plain Mo interstitial, eV": {"r²SCAN": 0.33, "PBEsol": 0.12, "RPBE": 0.11}, "activation energy, with its formation, eV": {"r²SCAN": 7.54, "PBEsol": 6.93, "RPBE": 6.69, "spread": "0.85 eV, or 12% of their mean size"}, "r²SCAN migration volume": 8.8, "rates": {"r²SCAN unstable mode, i THz": 1.0, "r²SCAN Vineyard prefactor from form 1, in the fixed cell, THz": 23.0, "prefactor with thermal expansion, as used, THz": 400.0, "prefactor in a method with another limiting hop or lowest form, from r²SCAN's vibrations of those, with thermal expansion, as used, THz": {"PBEsol": 36.0, "RPBE": 36.0}, "log10 of the passages over one such saddle each way, per second, over the number of defects in the lowest form": {"100 °C": {"r²SCAN": 0.2, "PBEsol": 3.3, "RPBE": 3.9, "spread": 3.7}, "300 °C": {"r²SCAN": 5.3, "PBEsol": 6.9, "RPBE": 7.3, "spread": 2.0}, "400 °C": {"r²SCAN": 6.6, "PBEsol": 7.9, "RPBE": 8.2, "spread": 1.6}}}, "log10 of the defect's own diffusion coefficient at 300 °C, in cm²/s": {"r²SCAN": -10.3, "PBEsol": -8.6, "RPBE": -8.3}, "limiting saddle, in r²SCAN": {"moving atoms": [{"element": "Mo", "off the straight line": 0.15, "neighbours": {"Mo": "1 at 2.19", "Al": "1 at 2.42, 1 at 2.50, 1 at 2.53, 2 at 2.62, 1 at 2.76, 1 at 2.84"}}, {"element": "Mo", "off the straight line": 0.27, "neighbours": {"Mo": "1 at 2.19", "Al": "1 at 2.42, 1 at 2.50, 1 at 2.53, 2 at 2.62, 1 at 2.76, 1 at 2.84"}}, {"element": "Al", "off the straight line": 0.17, "neighbours": {"Mo": "1 at 2.42, 2 at 2.62", "Al": "1 at 2.45, 1 at 2.55, 1 at 2.65, 1 at 2.66, 1 at 2.73"}}, {"element": "Al", "off the straight line": 0.52, "neighbours": {"Mo": "1 at 2.42, 2 at 2.62", "Al": "1 at 2.45, 1 at 2.55, 1 at 2.65, 1 at 2.66, 1 at 2.73"}}, {"element": "Al", "off the straight line": 0.02, "neighbours": {"Al": "2 at 2.66, 1 at 2.71, 1 at 2.74, 2 at 2.80, 1 at 2.83, 2 at 2.86, 1 at 2.89", "Mo": "2 at 2.73"}}], "structure": {"elements, in order": "Al160Mo33", "positions": [[-1.6573, 2.8221, 10.899], [-3.1574, 5.6496, 15.3311], [-2.4709, 4.2639, 8.6683], [-3.3012, 2.8764, 15.2892], [7.3446, -1.4035, 13.0515], [-1.6106, 5.6196, 10.9179], [-2.4437, 4.2374, 17.5439], [-0.8229, 4.1943, 15.2931], [-4.0202, 4.2435, 10.8889], [-4.9225, -2.7641, 13.1771], [-4.2222, 7.0683, 10.9555], [4.2224, 4.2469, 6.6142], [-4.9538, -2.8154, 17.4643], [4.1871, 1.4454, 6.6314], [4.9136, 2.8348, 13.0523], [-4.1097, -1.4696, 19.6744], [4.9331, 2.833, 8.8416], [6.5798, 2.7834, 6.5595], [3.1161, -8.4727, 11.0333], [-7.3546, 1.4024, 13.1787], [3.1788, -5.6656, 10.935], [1.6732, -2.8101, 15.2984], [2.4261, -4.2382, 8.6841], [1.6081, -5.5793, 15.346], [2.4389, 7.0835, 13.0537], [3.2707, -2.8733, 10.9181], [2.4355, -4.2264, 17.5463], [4.0526, -4.2932, 15.2875], [0.826, -4.2006, 10.9193], [2.5568, -6.9873, 13.2715], [3.2269, 2.8339, 10.9445], [1.705, 5.6648, 15.2916], [2.5001, 4.2908, 8.7397], [1.6124, 2.8817, 15.2911], [-7.3764, -1.3964, 13.0661], [3.2786, 5.6351, 10.9385], [2.4573, 4.2531, 17.5351], [4.0717, 4.2138, 15.295], [0.8419, 4.2916, 10.9232], [-0.0067, -0.1594, 4.3537], [0.7621, -1.4087, 10.9077], [-0.7754, 1.4337, 15.289], [0.0332, 0.0169, 8.6327], [-0.8659, -1.3402, 15.303], [-0.0223, 0.0171, 21.788], [0.8517, 1.374, 10.9119], [-0.0176, 0.0218, 17.5378], [1.5946, -0.0305, 15.2932], [-1.591, 0.036, 10.8963], [-0.0146, -2.7757, 13.1701], [0.7499, 7.0913, 10.9328], [-0.7596, 9.9083, 15.2876], [-0.0055, -2.796, 17.4422], [-0.8135, 7.1136, 15.2935], [0.0045, -2.8734, 4.3129], [0.8041, -1.4382, 19.6644], [-0.0043, 8.4714, 17.5156], [1.6212, 8.4431, 15.2814], [-1.6309, -2.7677, 19.6765], [-2.4406, 1.4098, 13.1543], [-1.7147, 0.0107, 19.6662], [6.5702, -2.8208, 15.2759], [-2.4672, 1.4223, 17.4228], [6.5186, -5.622, 15.2818], [-2.5671, 1.3371, 4.2115], [-1.6222, 2.7936, 19.6668], [7.297, -4.2778, 17.4805], [8.9554, -4.2784, 15.2971], [5.7255, -4.2007, 10.9255], [-2.4484, -1.408, 21.9041], [8.124, 2.823, 10.922], [-3.1892, 0.0161, 6.5483], [7.3618, 4.2394, 8.674], [-3.2808, -2.776, 6.565], [-2.4625, -1.3888, 13.0418], [-1.6184, -0.0699, 2.1366], [-2.4362, -1.4108, 8.799], [-0.8363, -1.4486, 6.5641], [5.7444, 4.3062, 10.9329], [-4.6761, 5.502, 13.1914], [5.6677, -1.4266, 10.9358], [4.1294, 1.4396, 15.2847], [4.9233, -0.0285, 8.7142], [4.0468, -1.3513, 15.2844], [-5.1401, -5.4889, 13.0293], [5.7503, 1.3645, 10.936], [4.874, 0.0415, 17.5064], [6.4966, -0.022, 15.2857], [3.3005, 0.0351, 10.9348], [4.8834, -2.8218, 13.1682], [5.5748, 7.0905, 10.8687], [-5.5944, 4.2693, 6.5277], [4.8642, -2.8198, 17.3788], [-5.707, 1.483, 6.546], [-4.8946, 2.7775, 13.0433], [-4.1962, -7.0944, 10.8521], [-4.8631, 2.8286, 8.7562], [-3.1257, 2.8236, 6.4495], [3.2177, -2.7702, 19.661], [2.4525, 1.4167, 13.1689], [3.1481, 0.0258, 19.6269], [-8.1597, -2.8088, 15.3213], [2.4339, 1.4379, 17.4141], [-8.2063, -5.6064, 15.3024], [3.0292, 1.0801, 4.261], [-6.5159, -2.8631, 10.9312], [-7.3463, -4.2505, 17.552], [-5.797, -4.23, 15.3316], [0.8132, 1.481, 19.6647], [2.4079, -1.4113, 21.9124], [-6.5463, 2.7634, 10.8999], [1.6587, 0.1818, 6.4506], [-7.3349, 4.2113, 8.6188], [1.5967, -2.7324, 6.5566], [2.4403, -1.4074, 13.0442], [-6.4727, 5.4646, 10.8127], [2.4366, -1.3898, 8.7855], [4.0346, -1.4405, 6.5697], [0.8747, -1.4743, 2.1295], [0.0126, 5.6581, 13.1697], [0.7656, 4.2417, 19.6689], [-0.7721, -4.2403, 6.5754], [0.0078, 5.6535, 17.42], [-0.8617, -7.023, 6.5709], [-0.0047, -5.4905, 13.1293], [-8.9511, 1.3535, 10.9174], [-0.0431, -5.6659, 8.8503], [1.5811, -5.6848, 6.5867], [8.2027, 0.0436, 10.9273], [-0.0267, 2.8508, 21.9162], [0.7846, 1.2855, 2.1131], [-0.7956, 4.3901, 6.632], [-0.0191, -8.4905, 8.7112], [-0.7832, 1.5404, 6.4591], [0.0168, 2.8244, 13.0416], [0.773, -7.1901, 11.0242], [0.0093, 2.8419, 8.7716], [1.769, 2.8617, 6.7155], [-1.7786, -8.511, 10.7671], [7.3567, 1.4204, 13.1762], [-1.6687, -5.8304, 11.0321], [-3.2707, -2.7497, 15.3206], [-2.4465, -4.2592, 8.6976], [-3.3446, -5.4506, 15.4078], [-2.4172, 7.0866, 13.0455], [-1.6068, -2.9163, 10.9264], [-2.4819, -4.198, 17.6016], [-0.8847, -4.1745, 15.3534], [-4.0448, -4.2081, 10.9134], [4.8805, 5.6599, 13.1708], [-4.1242, -1.4202, 10.9183], [-5.6929, 1.4335, 15.3023], [-4.8822, -0.0011, 8.668], [-5.7802, -1.3438, 15.3227], [4.9164, -5.6469, 13.0496], [-4.0368, 1.3571, 10.8978], [-4.9351, 0.0144, 17.5526], [-3.3193, -0.0081, 15.3042], [-6.4978, 0.0217, 10.9164], [-3.037, -6.728, 13.2223], [-2.5228, -7.0555, 8.7009], [-2.4097, 4.2234, 13.0988], [-4.9086, -2.8203, 8.7392], [4.967, 2.8333, 4.414], [-7.3433, 1.4031, 8.7251], [2.4363, -4.2344, 13.1203], [2.4197, -7.0715, 8.7743], [2.4548, 4.2511, 13.1126], [-0.0108, -0.0266, -0.0188], [-0.0032, 0.01, 13.1032], [-0.0049, -2.8246, 8.7416], [-0.0048, 8.4998, 13.1102], [-2.4298, 1.4226, 8.7086], [7.3425, -4.2379, 13.1079], [-2.4736, -1.3898, 17.4954], [-2.4465, -1.415, 4.3628], [-4.9085, 5.6688, 8.7416], [4.8986, 0.0066, 13.1102], [4.8986, -2.8286, 8.7438], [-4.9759, 2.8424, 4.3317], [2.513, 1.4065, 8.7821], [-7.407, -4.2102, 13.1217], [2.4271, -1.4003, 17.4711], [2.4981, -1.4837, 4.3363], [0.0009, 5.7018, 8.7642], [-0.0067, -5.6588, 4.3798], [-0.0049, 2.8377, 17.4789], [0.936, 2.2819, 4.4286], [7.3702, 1.4134, 8.7494], [-2.5082, -4.1641, 13.1467], [4.8986, 5.6687, 8.7415], [-4.9085, 0.0067, 13.1102], [-0.9454, -7.9334, 13.0546]]}}}}, "for reference, copper's vacancy, calculated alike": {"migration barrier, eV": {"r²SCAN": 0.81, "PBEsol": 0.82, "RPBE": 0.69}, "activation energy, with its formation, eV": {"r²SCAN": 1.96, "PBEsol": 2.07, "RPBE": 1.68}}, "doubts": ["Some of these results are doubtful; see the notes after them."], "notes_on_the_results": {"doubts": ["The potential's search left paths untried or unsettled that might be lower."]}, "run_times": ["r²SCAN relaxation of the crystal, and its stresses in each functional, in our DFT code (12 atoms): 227 s on 16 vCPUs (AMD EPYC).", "r²SCAN relaxation in our DFT code (192 atoms): 8 s on one H200.", "r²SCAN single point, with a search for lower electronic states, in our DFT code (192 atoms): 25 s on one H200.", "PBEsol single point, with a search for lower electronic states, in our DFT code (192 atoms): 13 s on one H200.", "RPBE single point, with a search for lower electronic states, in our DFT code (192 atoms): 11 s on one H200.", "r²SCAN vibrations in our DFT code, 2 runs (192 atoms): 19 to 20 s each on one H200.", "search for forms and paths on a learned potential (193 atoms): 21,153 s on 16 vCPUs (AMD EPYC).", "r²SCAN single points on proposed structures in our DFT code, 9 runs (193 atoms): 11 to 29 s each on one H100.", "r²SCAN relaxation in our DFT code, 2 runs (193 atoms): 83 to 92 s each on 16 vCPUs (AMD EPYC).", "r²SCAN relaxation in our DFT code, 34 runs (193 atoms): 10 to 23 s each on one H100.", "r²SCAN climbing-image elastic band in our DFT code, 57 runs (193 atoms): 30 to 133 s each on one H100.", "r²SCAN single point, with a search for lower electronic states, in our DFT code (193 atoms): 3,509 s on 16 vCPUs (Intel Xeon).", "PBEsol single point, with a search for lower electronic states, in our DFT code (193 atoms): 110 s on 16 vCPUs (AMD EPYC).", "RPBE single point, with a search for lower electronic states, in our DFT code (193 atoms): 154 s on 16 vCPUs (AMD EPYC).", "r²SCAN single point, with a search for lower electronic states, in our DFT code, 34 runs (193 atoms): 20 to 39 s each on one H100.", "PBEsol single point, with a search for lower electronic states, in our DFT code, 34 runs (193 atoms): 12 to 30 s each on one H100.", "RPBE single point, with a search for lower electronic states, in our DFT code, 34 runs (193 atoms): 13 to 30 s each on one H100.", "r²SCAN vibrations, for some of the atoms, in our DFT code, 53 runs (193 atoms): 135 to 179 s each on one H100.", "search for forms and paths on a learned potential, 2 runs (193 atoms): 11,367 to 12,411 s each on 32 vCPUs (AMD EPYC)."]}